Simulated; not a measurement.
{"material": "R-3m LaCuO₂(01-12) on Fm-3m SrF₂(110)", "family": "junctions of semiconductors and insulators", "design": {"substrate": "SrF2", "film": "LaCuO2", "fit": 1}, "method": "One abrupt interface between two stoichiometric slabs in vacuum, at 0 K, with the film strained to the substrate. Indices are on the axes of each space group's standard setting. Each crystal was relaxed beforehand in r²SCAN+rVV10 in VASP. The learned potential PET-MAD ranked its faces and endings, and with D3 chose the arrangement, and but for magnetic metals and some other magnets set the film's thinning and inner displacements and each slab's far face, which DFT holds as they are. r²SCAN+rVV10 in our DFT code (PAW, 480 eV, dipole correction) relaxed up to 6 Å on each side of the interface, and the same atoms of each slab alone, for up to three pairs of endings. The values are those of the pair with the highest work of separation less the cost of its two cuts, which is the potential's less what the bare slabs gain in DFT. Band edges are those of the unstrained bulk crystals in HSE06, plus any spin–orbit shift from r²SCAN in VASP, lined up by the atoms' potentials in each slab's middle, and followed to the interface along any field there.", "check_against_measurements": {"summary": "The valence offsets were compared with published measurements on 103 pairs, whatever face was measured, and the conduction offsets on 40, many of them derived from measured gaps. They were 0.91 and 0.93 eV off (root mean square). Half of the valence offsets were within 0.38 eV, but 19 missed by over 1 eV, and the worst by 3.9 eV. Sorted afterwards, those with a face that is said to be made neutral by a partly filled plane, or with a warning of a field, did no better than predicting no change, and those with a gap of over 6 eV were about 1.2 eV off. The work and the dipole are unchecked. About a fifth of the library was added after this comparison: most of its magnets, ordered alloys and semimetals, every crystal of over 24 atoms, and those with Pr, Nd or a noble gas.", "properties": {"valence offset": {"bar": "missed, with a mean error in a change of 0.92 eV, against a bar of 0.35 and 1.76 for predicting no change", "least_change_taken_as_resolved": "0.95 eV"}, "conduction offset": {"bar": "missed, with a mean error in a change of 0.70 eV, against a bar of 0.35 and 1.42 for predicting no change", "least_change_taken_as_resolved": "0.95 eV"}}}, "known_limit": "Our DFT code often warns that a k-mesh, which is shifted off Γ, lacks the crystal's symmetry. For 107 bulk crystals with that warning, the HSE06 gaps were within 0.1 eV of VASP's. Its effect on the slabs is untested.", "warnings": ["Nothing tests how far the two crystals would react in time, or whether this interface could be grown. Other faces, endings or oxygen contents can give very different values."], "substrate": {"formula": "SrF2", "space_group": "Fm-3m", "lattice_lengths_A": [5.774, 5.774, 5.774], "face": "(110)", "cells_in_the_ending": 1, "outer_planes_before_relaxing": "SrF₂, SrF₂ at 2.0 Å", "on_the_relaxed_bare_face": "each element's outermost atom lies at a depth of 0.0 Å for F and 0.1 Å for Sr", "hse06_gap_eV": 9.07, "r2scan_rvv10_gap_without_spin_orbit_coupling_eV": 7.5, "spin_orbit_coupling_included": true, "bare_ionisation_energy_eV": 8.58, "bare_electron_affinity_eV": -0.49}, "film": {"formula": "LaCuO2", "space_group": "R-3m", "lattice_lengths_A": [3.832, 3.832, 16.906], "face": "(01-12)", "cells_in_the_ending": 1, "outer_planes_before_relaxing": "O, LaCu at 0.7 Å, O at 1.3 Å", "on_the_relaxed_bare_face": "each element's outermost atom lies at a depth of 0.0 Å for O, 0.5 Å for La and 0.5 Å for Cu", "note": "The lattice lengths are the unstrained crystal's, and the bare levels the strained film's.", "hse06_gap_eV": 3.82, "r2scan_rvv10_gap_without_spin_orbit_coupling_eV": 2.72, "spin_orbit_coupling_included": true, "bare_ionisation_energy_eV": 5.23, "bare_electron_affinity_eV": 1.41}, "fit": "5 cells of LaCuO₂(01-12) on 5 of SrF₂(110), with [20-2-1] along [1-1-2], in 117.9 Å² and 255 atoms; the film is strained by +3.9% and −2.1% in the plane and −1.1% along its normal", "values": {"valence_offset_eV": 4.26, "conduction_offset_eV": -1.0, "work_of_separation_J_per_m2": 0.56, "shortest_distance_across_A": 2.44, "interface_dipole_eV": 0.9, "alignment": "straddling (type I), with the lower conduction edge in LaCuO₂ and the higher valence edge in LaCuO₂"}, "standard_errors": {}, "definitions": {"valence_offset_eV": "The film's valence edge less the substrate's.", "conduction_offset_eV": "The film's conduction edge less the substrate's.", "work_of_separation_J_per_m2": "The energy to part the interface into two relaxed slabs, with the film still strained.", "shortest_distance_across_A": "The shortest distance between an atom of the substrate and one of the film.", "interface_dipole_eV": "How far joining raises the film's levels against the substrate's, from where a common vacuum level puts them."}, "search": ["the learned potential PET-MAD, with D3's dispersion, relaxed 32 placings, and has a work of separation of 0.66 J/m² for this one", "SrF₂ ends, before relaxing and in one cell of its face, in SrF₂, SrF₂ at 2.0 Å", "LaCuO₂ ends, before relaxing and in one cell of its face, in O, LaCu at 0.7 Å, O at 1.3 Å"], "other_endings": [], "bonding": "shortest distance across 2.44 Å (O–Sr, the film's atom first); contacts within 1.17 times their covalent radii and 0.7 Å of both atoms' shortest: O–Sr 2.5 per nm² at 2.44–2.54 Å, La–F 4.2 per nm² at 2.61–2.94 Å, Cu–Sr 1.7 per nm² at 3.09–3.33 Å, La–Sr 0.8 per nm² at 3.54 Å", "structure": {"cell_A": [[4.083, 5.774, 0.0], [-12.248, 11.548, 0.0], [0.0, 0.0, 48.0]], "symbols": "Sr F F Sr F F Sr F F Sr F F Sr F F Sr F F Sr F F Sr F F Sr F F Sr F F Sr F F Sr F F Sr F F Sr F F Sr F F Sr F F Sr F F Sr F F Sr F F Sr F F Sr F F Sr F F Sr F F Sr F F Sr F F Sr F F Sr F F Sr F F Sr F F Sr F F Sr F F Sr F F Sr F F Sr F F Sr F F Sr F F Sr F F Sr F F Sr F F Sr F F Sr F F Sr F F Sr F F Sr F F Sr F F O La Cu O O La Cu O O La Cu O O La Cu O O La Cu O O La Cu O O La Cu O O La Cu O O La Cu O O La Cu O O La Cu O O La Cu O O La Cu O O La Cu O O La Cu O O La Cu O O La Cu O O La Cu O O La Cu O O La Cu O O La Cu O O La Cu O O La Cu O O La Cu O O La Cu O O La Cu O O La Cu O O La Cu O O La Cu O O La Cu O", "substrate_atoms": 135, "positions_from_the_learned_potential_A": [[-8.17, 11.55, 6.89], [-6.12, 12.9, 6.76], [-10.21, 10.19, 6.75], [-6.13, 14.43, 8.71], [-8.16, 15.87, 8.8], [-8.16, 12.99, 8.8], [-8.17, 11.55, 10.83], [-6.12, 12.99, 10.8], [-10.21, 10.1, 10.8], [-6.12, 14.43, 12.86], [-8.17, 15.88, 12.86], [-8.17, 12.99, 12.86], [-8.17, 11.55, 14.9], [-6.12, 12.99, 14.9], [-10.21, 10.1, 14.9], [-6.12, 14.43, 16.94], [-8.17, 15.88, 16.94], [-8.17, 12.99, 16.94], [-8.17, 11.55, 18.95], [-6.12, 12.99, 19.03], [-10.21, 10.09, 19.01], [-6.1, 14.43, 21.07], [-8.11, 15.87, 21.07], [-8.2, 13.05, 21.02], [-8.11, 11.62, 22.94], [-6.05, 12.99, 23.09], [-10.06, 10.09, 23.26], [-4.08, 5.77, 6.89], [-2.04, 7.13, 6.76], [-2.04, 10.19, 6.75], [-2.04, 8.66, 8.71], [-4.08, 10.1, 8.8], [-4.08, 7.22, 8.8], [-4.08, 5.77, 10.83], [-2.04, 7.22, 10.8], [-2.04, 10.1, 10.8], [-2.04, 8.66, 12.86], [-4.08, 10.1, 12.86], [-4.08, 7.22, 12.86], [-4.08, 5.77, 14.9], [-2.04, 7.22, 14.9], [-2.04, 10.1, 14.9], [-2.04, 8.66, 16.94], [-4.08, 10.1, 16.94], [-4.08, 7.22, 16.94], [-4.09, 5.76, 18.98], [-2.09, 7.21, 19.01], [-2.03, 10.09, 19.04], [-2.1, 8.64, 21.05], [-4.14, 10.02, 20.94], [-4.15, 7.16, 21.17], [-4.16, 5.66, 23.15], [-2.1, 7.22, 23.25], [-2.19, 9.96, 23.06], [-4.08, 11.55, 6.89], [-6.12, 7.13, 6.76], [-6.12, 10.19, 6.75], [-6.13, 8.66, 8.71], [-8.16, 10.1, 8.8], [-4.08, 12.99, 8.8], [-4.08, 11.55, 10.83], [-6.12, 7.22, 10.8], [-6.12, 10.1, 10.8], [-6.12, 8.66, 12.86], [-8.17, 10.1, 12.86], [-4.08, 12.99, 12.86], [-4.08, 11.55, 14.9], [-6.12, 7.22, 14.9], [-6.12, 10.1, 14.9], [-6.12, 8.66, 16.94], [-8.17, 10.1, 16.94], [-4.08, 12.99, 16.94], [-4.1, 11.53, 18.93], [-6.13, 7.19, 19.01], [-6.15, 10.07, 19.02], [-6.19, 8.59, 21.07], [-8.2, 10.1, 21.0], [-4.08, 12.91, 21.05], [-4.23, 11.37, 22.9], [-6.3, 6.88, 23.43], [-6.23, 10.09, 22.97], [-8.17, 17.32, 6.89], [-10.21, 12.9, 6.76], [2.04, 4.42, 6.75], [2.04, 2.89, 8.71], [0.0, 4.33, 8.8], [0.0, 1.45, 8.8], [4.08, 5.77, 10.83], [-10.21, 12.99, 10.8], [2.04, 4.33, 10.8], [-10.21, 14.43, 12.86], [0.0, 4.33, 12.86], [0.0, 1.44, 12.86], [0.0, 0.0, 14.9], [-10.21, 12.99, 14.9], [2.04, 4.33, 14.9], [2.04, 2.89, 16.94], [0.0, 4.33, 16.94], [0.0, 1.44, 16.94], [-12.22, 11.55, 18.95], [-10.19, 13.01, 19.0], [2.06, 4.34, 19.02], [2.02, 2.93, 21.06], [-0.01, 4.42, 20.96], [0.11, 1.42, 21.03], [-8.21, 17.25, 23.0], [-10.3, 12.92, 23.34], [1.95, 4.47, 22.94], [-0.0, 5.77, 6.89], [2.04, 7.13, 6.76], [-2.04, 4.42, 6.75], [-2.04, 2.89, 8.71], [-4.08, 4.33, 8.8], [0.0, 7.22, 8.8], [-0.0, 5.77, 10.83], [2.04, 7.22, 10.8], [-2.04, 4.33, 10.8], [-2.04, 2.89, 12.86], [-4.08, 4.33, 12.86], [0.0, 7.22, 12.86], [0.0, 5.77, 14.9], [2.04, 7.22, 14.9], [-2.04, 4.33, 14.9], [-2.04, 2.89, 16.94], [-4.08, 4.33, 16.94], [0.0, 7.22, 16.94], [0.01, 5.8, 18.91], [2.09, 7.24, 19.01], [-2.05, 4.36, 18.98], [-1.93, 2.95, 21.01], [-4.01, 4.32, 21.17], [-0.0, 7.38, 20.86], [0.14, 6.06, 22.79], [2.22, 7.26, 22.87], [-1.56, 4.49, 23.54], [-3.09, 7.26, 41.25], [-2.8, 9.52, 40.82], [-4.7, 6.68, 40.74], [-7.98, 9.57, 40.28], [-2.74, 9.54, 38.47], [-6.35, 6.1, 37.88], [-4.34, 8.98, 37.84], [-5.94, 8.41, 37.25], [-6.41, 6.07, 35.44], [-5.97, 8.39, 34.82], [-2.3, 7.81, 34.82], [-5.54, 10.71, 34.2], [-6.08, 8.27, 32.39], [-4.01, 7.12, 31.77], [-7.68, 7.7, 31.77], [-3.57, 9.44, 31.15], [-3.96, 7.11, 29.35], [-3.66, 9.41, 28.66], [-5.58, 6.49, 28.93], [-8.98, 9.37, 28.05], [-3.56, 9.7, 26.17], [-2.71, 12.05, 26.04], [-5.28, 9.21, 25.92], [-6.94, 8.57, 25.79], [-4.72, 10.72, 41.25], [-4.43, 12.99, 40.82], [-6.34, 10.14, 40.74], [-9.62, 13.03, 40.28], [-4.37, 13.0, 38.47], [-7.99, 9.57, 37.88], [-5.97, 12.44, 37.84], [-7.57, 11.88, 37.25], [-8.04, 9.54, 35.44], [-7.6, 11.85, 34.82], [-3.93, 11.27, 34.82], [-7.17, 14.17, 34.2], [-7.71, 11.73, 32.39], [-5.64, 10.58, 31.77], [-9.32, 11.16, 31.77], [-5.21, 12.9, 31.15], [-5.76, 10.52, 29.33], [-5.3, 12.84, 28.71], [-7.37, 9.96, 28.68], [-10.58, 12.9, 28.28], [-5.08, 12.67, 26.25], [-9.1, 9.29, 25.6], [-6.73, 12.03, 25.92], [-8.39, 11.59, 25.4], [-6.36, 14.19, 41.25], [-10.15, 10.68, 40.82], [-7.97, 13.61, 40.74], [1.0, 4.95, 40.28], [-10.09, 10.69, 38.47], [-9.62, 13.03, 37.88], [-7.6, 15.91, 37.84], [-9.21, 15.34, 37.25], [-9.68, 13.0, 35.44], [-9.24, 15.32, 34.82], [-5.56, 14.74, 34.82], [3.45, 6.09, 34.2], [-9.35, 15.2, 32.39], [-7.27, 14.05, 31.77], [1.3, 3.08, 31.77], [-10.92, 10.59, 31.15], [-7.33, 14.01, 29.36], [-10.97, 10.56, 28.73], [-8.97, 13.44, 28.88], [0.05, 4.67, 28.13], [-11.02, 10.7, 26.27], [-10.26, 13.01, 25.91], [-8.63, 15.94, 26.08], [1.99, 3.74, 25.84], [0.18, 0.33, 41.25], [0.47, 2.59, 40.82], [2.64, 5.52, 40.74], [-0.64, 8.42, 40.28], [0.53, 2.61, 38.47], [0.99, 4.95, 37.88], [-1.07, 2.05, 37.84], [1.41, 7.26, 37.25], [0.94, 4.92, 35.44], [1.38, 7.24, 34.82], [-11.28, 12.43, 34.82], [-2.27, 3.78, 34.2], [1.27, 7.12, 32.39], [3.34, 5.97, 31.77], [-0.34, 6.54, 31.77], [-0.31, 2.51, 31.15], [3.24, 5.85, 29.37], [-0.52, 2.38, 28.68], [1.66, 5.23, 28.73], [-1.55, 8.42, 28.02], [-0.45, 2.23, 26.25], [-0.14, 4.6, 25.74], [1.97, 7.44, 25.74], [0.34, 6.92, 25.15], [-1.46, 3.79, 41.25], [-1.17, 6.06, 40.82], [-3.07, 3.22, 40.74], [-6.35, 6.11, 40.28], [-1.1, 6.08, 38.47], [-0.64, 8.41, 37.88], [-2.7, 5.51, 37.84], [-4.31, 4.95, 37.25], [-0.69, 8.38, 35.44], [-4.34, 4.93, 34.82], [-0.66, 4.35, 34.82], [-3.9, 7.24, 34.2], [-4.45, 4.81, 32.39], [-2.38, 3.66, 31.77], [-1.97, 10.01, 31.77], [-1.94, 5.97, 31.15], [-2.45, 3.71, 29.35], [-1.78, 6.09, 28.8], [0.04, 9.01, 28.65], [-3.13, 11.76, 28.37], [-1.95, 6.03, 26.47], [-1.59, 8.32, 25.54], [-3.53, 5.31, 26.16], [-5.02, 4.81, 25.38]], "relaxed_positions_A": [[-8.17, 11.55, 6.89], [-6.12, 12.9, 6.76], [-10.21, 10.19, 6.75], [-6.13, 14.43, 8.71], [-8.16, 15.87, 8.8], [-8.16, 12.99, 8.8], [-8.17, 11.55, 10.83], [-6.12, 12.99, 10.8], [-10.21, 10.1, 10.8], [-6.12, 14.43, 12.86], [-8.17, 15.88, 12.86], [-8.17, 12.99, 12.86], [-8.17, 11.55, 14.9], [-6.12, 12.99, 14.9], [-10.21, 10.1, 14.9], [-6.12, 14.43, 16.94], [-8.17, 15.88, 16.94], [-8.17, 12.99, 16.94], [-8.17, 11.54, 18.96], [-6.13, 12.99, 19.0], [-10.21, 10.1, 18.98], [-6.1, 14.44, 21.07], [-8.12, 15.87, 21.05], [-8.2, 13.05, 21.0], [-8.11, 11.62, 22.94], [-6.05, 12.98, 23.05], [-10.08, 10.08, 23.22], [-4.08, 5.77, 6.89], [-2.04, 7.13, 6.76], [-2.04, 10.19, 6.75], [-2.04, 8.66, 8.71], [-4.08, 10.1, 8.8], [-4.08, 7.22, 8.8], [-4.08, 5.77, 10.83], [-2.04, 7.22, 10.8], [-2.04, 10.1, 10.8], [-2.04, 8.66, 12.86], [-4.08, 10.1, 12.86], [-4.08, 7.22, 12.86], [-4.08, 5.77, 14.9], [-2.04, 7.22, 14.9], [-2.04, 10.1, 14.9], [-2.04, 8.66, 16.94], [-4.08, 10.1, 16.94], [-4.08, 7.22, 16.94], [-4.1, 5.76, 19.0], [-2.08, 7.21, 18.98], [-2.03, 10.09, 19.0], [-2.11, 8.64, 21.04], [-4.15, 10.02, 20.92], [-4.13, 7.15, 21.11], [-4.15, 5.65, 23.13], [-2.1, 7.24, 23.22], [-2.19, 9.99, 22.99], [-4.08, 11.55, 6.89], [-6.12, 7.13, 6.76], [-6.12, 10.19, 6.75], [-6.13, 8.66, 8.71], [-8.16, 10.1, 8.8], [-4.08, 12.99, 8.8], [-4.08, 11.55, 10.83], [-6.12, 7.22, 10.8], [-6.12, 10.1, 10.8], [-6.12, 8.66, 12.86], [-8.17, 10.1, 12.86], [-4.08, 12.99, 12.86], [-4.08, 11.55, 14.9], [-6.12, 7.22, 14.9], [-6.12, 10.1, 14.9], [-6.12, 8.66, 16.94], [-8.17, 10.1, 16.94], [-4.08, 12.99, 16.94], [-4.11, 11.52, 18.95], [-6.13, 7.19, 18.99], [-6.15, 10.07, 18.99], [-6.18, 8.56, 21.1], [-8.2, 10.09, 20.98], [-4.1, 12.91, 21.01], [-4.22, 11.38, 22.9], [-6.27, 6.92, 23.24], [-6.22, 10.12, 22.92], [-8.17, 17.32, 6.89], [-10.21, 12.9, 6.76], [2.04, 4.42, 6.75], [2.04, 2.89, 8.71], [0.0, 4.33, 8.8], [0.0, 1.45, 8.8], [4.08, 5.77, 10.83], [-10.21, 12.99, 10.8], [2.04, 4.33, 10.8], [-10.21, 14.43, 12.86], [0.0, 4.33, 12.86], [0.0, 1.44, 12.86], [0.0, 0.0, 14.9], [-10.21, 12.99, 14.9], [2.04, 4.33, 14.9], [2.04, 2.89, 16.94], [0.0, 4.33, 16.94], [0.0, 1.44, 16.94], [-12.23, 11.55, 18.98], [-10.2, 13.0, 18.97], [2.06, 4.34, 18.99], [2.02, 2.91, 21.07], [0.0, 4.41, 20.92], [0.1, 1.42, 21.01], [-8.22, 17.24, 23.02], [-10.31, 12.92, 23.29], [1.95, 4.48, 22.89], [-0.0, 5.77, 6.89], [2.04, 7.13, 6.76], [-2.04, 4.42, 6.75], [-2.04, 2.89, 8.71], [-4.08, 4.33, 8.8], [0.0, 7.22, 8.8], [-0.0, 5.77, 10.83], [2.04, 7.22, 10.8], [-2.04, 4.33, 10.8], [-2.04, 2.89, 12.86], [-4.08, 4.33, 12.86], [0.0, 7.22, 12.86], [0.0, 5.77, 14.9], [2.04, 7.22, 14.9], [-2.04, 4.33, 14.9], [-2.04, 2.89, 16.94], [-4.08, 4.33, 16.94], [0.0, 7.22, 16.94], [0.02, 5.8, 18.92], [2.08, 7.24, 19.0], [-2.04, 4.36, 18.96], [-1.94, 2.97, 21.04], [-4.03, 4.32, 21.12], [-0.0, 7.38, 20.85], [0.12, 6.06, 22.79], [2.21, 7.23, 22.83], [-1.66, 4.48, 23.36], [-3.08, 7.27, 41.27], [-2.79, 9.53, 40.85], [-4.69, 6.69, 40.77], [-7.97, 9.58, 40.31], [-2.72, 9.55, 38.5], [-6.34, 6.11, 37.9], [-4.32, 8.99, 37.87], [-5.93, 8.42, 37.27], [-6.4, 6.08, 35.47], [-5.96, 8.4, 34.85], [-2.28, 7.82, 34.85], [-5.52, 10.72, 34.23], [-6.07, 8.28, 32.42], [-4.0, 7.13, 31.79], [-7.67, 7.7, 31.79], [-3.56, 9.45, 31.17], [-3.94, 7.11, 29.36], [-3.65, 9.42, 28.69], [-5.56, 6.5, 28.91], [-8.96, 9.39, 28.05], [-3.59, 9.69, 26.16], [-2.75, 12.03, 26.05], [-5.3, 9.17, 25.88], [-6.95, 8.53, 25.68], [-4.71, 10.73, 41.27], [-4.42, 12.99, 40.85], [-6.32, 10.15, 40.77], [-9.6, 13.04, 40.31], [-4.36, 13.01, 38.5], [-7.97, 9.57, 37.9], [-5.96, 12.45, 37.87], [-7.56, 11.89, 37.27], [-8.03, 9.55, 35.47], [-7.59, 11.86, 34.85], [-3.92, 11.28, 34.85], [-7.16, 14.18, 34.23], [-7.7, 11.74, 32.42], [-5.63, 10.59, 31.79], [-9.3, 11.17, 31.79], [-5.19, 12.91, 31.17], [-5.75, 10.53, 29.32], [-5.29, 12.85, 28.74], [-7.35, 9.98, 28.66], [-10.56, 12.92, 28.27], [-5.11, 12.67, 26.25], [-9.11, 9.29, 25.63], [-6.76, 12.04, 25.9], [-8.42, 11.58, 25.36], [-6.34, 14.19, 41.27], [-10.14, 10.69, 40.85], [-7.96, 13.62, 40.77], [1.01, 4.96, 40.31], [-10.07, 10.7, 38.5], [-9.61, 13.04, 37.9], [-7.59, 15.92, 37.87], [-9.19, 15.35, 37.27], [-9.66, 13.01, 35.47], [-9.22, 15.33, 34.85], [-5.55, 14.75, 34.85], [3.46, 6.1, 34.23], [-9.33, 15.21, 32.42], [-7.26, 14.06, 31.79], [1.31, 3.08, 31.79], [-10.91, 10.6, 31.17], [-7.32, 14.02, 29.36], [-10.95, 10.58, 28.76], [-8.95, 13.48, 28.86], [0.07, 4.67, 28.11], [-11.04, 10.71, 26.27], [-10.29, 13.0, 25.9], [-8.64, 15.92, 26.04], [1.98, 3.75, 25.76], [0.19, 0.34, 41.27], [0.48, 2.6, 40.85], [2.66, 5.53, 40.77], [-0.62, 8.42, 40.31], [0.54, 2.62, 38.5], [1.01, 4.95, 37.9], [-1.06, 2.06, 37.87], [1.42, 7.27, 37.27], [0.95, 4.93, 35.47], [1.39, 7.24, 34.85], [-11.27, 12.44, 34.85], [-2.26, 3.79, 34.23], [1.28, 7.12, 32.42], [3.35, 5.97, 31.79], [-0.32, 6.55, 31.79], [-0.29, 2.52, 31.17], [3.25, 5.85, 29.36], [-0.51, 2.39, 28.7], [1.68, 5.24, 28.71], [-1.54, 8.44, 28.01], [-0.46, 2.23, 26.22], [-0.15, 4.61, 25.76], [1.97, 7.43, 25.7], [0.33, 6.91, 25.11], [-1.44, 3.8, 41.27], [-1.15, 6.07, 40.85], [-3.06, 3.22, 40.77], [-6.34, 6.11, 40.31], [-1.09, 6.08, 38.5], [-0.62, 8.42, 37.9], [-2.69, 5.52, 37.87], [-4.29, 4.96, 37.27], [-0.68, 8.39, 35.47], [-4.32, 4.93, 34.85], [-0.65, 4.35, 34.85], [-3.89, 7.25, 34.23], [-4.43, 4.81, 32.42], [-2.36, 3.66, 31.79], [-1.95, 10.01, 31.79], [-1.93, 5.98, 31.17], [-2.45, 3.72, 29.34], [-1.77, 6.09, 28.82], [0.05, 9.03, 28.64], [-3.11, 11.77, 28.37], [-1.97, 6.03, 26.47], [-1.6, 8.31, 25.57], [-3.56, 5.33, 26.15], [-5.04, 4.81, 25.35]], "largest_force_eV_per_A": 0.054}, "run_times": ["structure search with the learned potential PET-MAD and D3 (255 atoms): 550 s on 16 vCPUs (AMD EPYC).", "r²SCAN+rVV10 potentials and edges of a bulk crystal in our DFT code, 2 runs (3 to 4 atoms): 8 to 9 s each on 16 vCPUs (Intel Xeon).", "HSE06 band edges of a bulk crystal in our DFT code, 2 runs (3 to 4 atoms): 7 to 9 s each on 16 vCPUs (AMD EPYC, Intel Xeon).", "r²SCAN+rVV10 relaxation of a slab in our DFT code, 3 runs (120 to 255 atoms): 66 to 1,384 s each on 16 vCPUs (Intel Xeon).", "r²SCAN+rVV10 single point of a slab in our DFT code (255 atoms): 289 s on 60 vCPUs (Intel Xeon).", "r²SCAN+rVV10 single point of a slab in our DFT code, 2 runs (120 to 135 atoms): 151 to 165 s each on 16 vCPUs (Intel Xeon)."]}